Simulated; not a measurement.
{"series": "Thermal ALD from Ni(dmap)2 and SiH2Cl2", "what_changes": "the film or its face", "about": "These values are gathered from the members' own records, and the series may have further members that aren't given here. A pair of members is compared in the methods that have both. The methods disagree on it if two put it in opposite orders, each by more than any stated margin, and it's otherwise too close to tell if one is within that margin. Signs are counted likewise. A percentage is null where the mean size is within the margin. Agreement between methods doesn't show that they're right.", "quantities": [{"quantity": "the lowest temperature at which the precursor by itself goes on depositing its metal, or a carbide, nitride, oxide or phosphide of it, in K", "methods_and_checks": ["Our own mean-field simulations of thermal ALD on one face of the film, every 25 °C from 50 to 650 °C, with rate constants from plane-wave DFT: rev-vdW-DF2's structures and vibrations, and each functional's single points. Doses are 10 Pa of the precursor for 2 s and 100 Pa of each co-reactant for 10 s. optB88-vdW is close kin to rev-vdW-DF2, and RPBE has no dispersion, which can give a molecule a false barrier to landing. The model has only the film's own surface and buries free carbon only where a quantity says so, so it can miss the decomposition that ends a real window. It assumes that by-products never return, so that an uphill cycle can run, that a dose of Si or B limits itself, and that just one layer of a compound film can react in a cycle, and mixes freely. It also assumes that H and a co-reactant's own species don't crowd the precursor's, though in DFT's layers they do. Many windows rest on that, so a note gives rev-vdW-DF2's value with shared crowding where it differs. Each cycle has its own list of steps, whose choice can change a carbon-bearing precursor's growth hundreds of times, and decide whether there is any. A full layer can jam, since a step's products need their whole size in it, which can give a false lack of growth. Growth can be very sensitive to those sizes: making one residue 7% smaller cut one cycle's a hundredfold, and giving fragments that differ only in H their own sizes, in place of one, moved some onsets by over 200 K, in several functionals alike. Growth counts as the film's where it's near its composition, the precursor doesn't go on depositing with its residues, and no one foreign solid stays favoured, with over one atom a nm² of its foreign elements on the face, through all the doses (in unlimited growth, the precursor's) of the last cycle, or of most of the last ones where they swing. One usually is after some dose, so a real film may be impure. Growth doesn't count as self-limited where a longer dose of the precursor, or of a co-reactant with Al or Zn, was found to raise the deposit steeply, to several layers. All four functionals put every checked deposition from a halide, a carbonyl or RuO4 too far uphill, by about half of its enthalpy's mean size, so a lack of growth, or etching, may be false even where they agree. This model missed our pass mark against published processes (70% of each outcome right, and temperatures within 50 K, better than guessing their median and 75% in order). So did an earlier version, whose cases guided its changes. It ran at its own doses, on flat faces, and is fitted to no case, but wasn't built blind to any. Growth counted, self-limited or not, at any temperature that the paper tried, unless one foreign solid stayed favoured. The figures are rev-vdW-DF2's. Its new cases are too few for a pass. Of 6 processes that grew the metal, it grew it in 3, but all of those are just old cases with one more dose. In 6 that grew an oxide or a nitride, it grew no metal, but nothing else either. For 7 precursors, its temperatures of decomposition were a mean 219 K from the published ones (42% of the absolute temperature; +162 K with its sign), or 120 K (23%; +40 K) if their carbon can become graphite, against 85 K for guessing their median. Many of the published ones are only upper bounds, and one is disputed. On the old cases, which are no test of the changes, it grew the metal in 19 of the 24 that did (RPBE in 4, and rev-vdW-DF2 in 2 if every adsorbate crowds every other), and wrongly in 3 of the 11 that didn't. It was off by 78 K (16%; +58 K) in 18 lowest reported temperatures of growth, against 47 K for guessing, and by 267 K (50%; +255 K) in 8 of decomposition, or 126 K (24%; +37 K) with graphite, against 86 K. Temperatures outside 50 to 650 °C count as those ends, and without graphite 9 of the 15 precursors didn't decompose below 650 °C. Most of the processes that grew the metal burn the ligands of Ru, Rh or Ir, and none confirms the model's growth from a chloride, or of a silicide or an aluminide. The model also missed our pass mark on published processes for Co, Cu, Ni, Pt, W and four nitrides, with no silicide or aluminide among them. They were listed beforehand, but the model was then changed after runs on closely related cycles, and a few weren't calculated. In rev-vdW-DF2 it grew the metal in 13 of 15 that did (7 if every adsorbate crowds every other, and 4 in RPBE), though two of those were only a Cu precursor's own decomposition. The count stayed at 13 until more of nitrogen's steps were added, which made it 14, but that came after these results had been seen, so the gain is no test. It grew the metal in just 2 of 12 more that had been set aside as poorer tests. It grew a conducting nitride in 2 of 10 that did, and only from 450 °C. Of 28 that gave an oxide, another nitride or nothing, it wrongly grew the conductor in 11 (4 with that crowding), and nothing in 14. With O₂ or O₃ as the only co-reactant, all 12 processes of Co, Cu, Ni and W really gave oxides, but it gave the metal in 7. It was off by a mean 122 K (23% of the absolute temperature; +89 K with its sign) in 11 lowest reported temperatures of growth, most of all on the nitrides, against 79 K for guessing their median. In 11 temperatures of decomposition, many only bounds and none on Cu or Ni, it was off by 264 K (51%; +264 K), or 135 K (26%; +84 K) with graphite, against 66 K. Those figures count as 650 °C the 2 that didn't grow below that, and the 7 that didn't decompose (1 with graphite)."], "members": [{"member": "NiSi(010)", "note": "Any metal from the precursor by itself grows at this compound face's rates, though it would soon cover the face, so such growth may be false. As the precursor lands, a ligand already lets go of much of its hold on the metal, so its binding includes that, and its first barriers aren't those of the whole molecule. Whether a search finds such a form is partly chance, and can make similar precursors' binding differ by over 2 eV. The precursor's carbon has no sink in the model's main runs, so any that stays shuts the face, and limits the growth by assumption. A lack of deposition by the precursor alone, or a window's upper end, is therefore no sign that it's stable. In the other limit, if its carbon can also become graphite with no barrier, which may be too easy, the precursor alone first goes on depositing at 200 °C in rev-vdW-DF2. Only bare C atoms and chains become graphite, so any other fragments can jam the face, and delay that by over 100 K. Near or below the simulated amounts of Ni* and O*, DFT's layers rebuild the face or react, so their saturation is unsure, and a real face may go on reacting.", "rev-vdW-DF2": 473.0, "r²SCAN+rVV10": 498.0, "optB88-vdW": 473.0, "RPBE": 498.0}, {"member": "NiSi(111)", "note": "No temperature can be given in rev-vdW-DF2, r²SCAN+rVV10, optB88-vdW and RPBE. As the precursor lands, a ligand already lets go of much of its hold on the metal, so its binding includes that, and its first barriers aren't those of the whole molecule. Whether a search finds such a form is partly chance, and can make similar precursors' binding differ by over 2 eV. The precursor's carbon has no sink in the model's main runs, so any that stays shuts the face, and limits the growth by assumption. A lack of deposition by the precursor alone, or a window's upper end, is therefore no sign that it's stable. In the other limit, if its carbon can also become graphite with no barrier, which may be too easy, the precursor alone still stops up to 650 °C in rev-vdW-DF2. Other residues, or fragments that don't reach bare C, can still shut the face, so that is no sign of stability either. Near or below the simulated amounts of O*, DFT's layers rebuild the face or react, so their saturation is unsure, and a real face may go on reacting."}, {"member": "NiSi₂(111)", "note": "No temperature can be given in RPBE. With shared crowding, none. Any metal from the precursor by itself grows at this compound face's rates, though it would soon cover the face, so such growth may be false. The precursor's carbon has no sink in the model's main runs, so any that stays shuts the face, and limits the growth by assumption. A lack of deposition by the precursor alone, or a window's upper end, is therefore no sign that it's stable. In the other limit, if its carbon can also become graphite with no barrier, which may be too easy, the precursor alone still stops up to 650 °C in rev-vdW-DF2. Other residues, or fragments that don't reach bare C, can still shut the face, so that is no sign of stability either. Near or below the simulated amounts of O*, DFT's layers rebuild the face or react, so their saturation is unsure, and a real face may go on reacting.", "rev-vdW-DF2": 823.0, "r²SCAN+rVV10": 898.0, "optB88-vdW": 848.0}, {"member": "δ-Ni₂Si(100)", "note": "No temperature can be given in RPBE. With shared crowding, 323 K. Any metal from the precursor by itself grows at this compound face's rates, though it would soon cover the face, so such growth may be false. The precursor's carbon has no sink in the model's main runs, so any that stays shuts the face, and limits the growth by assumption. A lack of deposition by the precursor alone, or a window's upper end, is therefore no sign that it's stable. In the other limit, if its carbon can also become graphite with no barrier, which may be too easy, the precursor alone first goes on depositing at 425 °C in rev-vdW-DF2. Only bare C atoms and chains become graphite, so any other fragments can jam the face, and delay that by over 100 K.", "rev-vdW-DF2": 698.0, "r²SCAN+rVV10": 748.0, "optB88-vdW": 723.0}], "agreement": {"margin": 25.0, "all methods but RPBE": {"on_each_member's_sign": {"agree": 3, "disagree": 0}, "on_each_pair's_order": {"agree": 3, "disagree": 0}}, "all methods": {"on_each_member's_sign": {"agree": 3, "disagree": 0}, "on_each_pair's_order": {"agree": 3, "disagree": 0}}, "r²SCAN+rVV10 against rev-vdW-DF2": {"on_each_member's_sign": {"agree": 3, "disagree": 0}, "on_each_pair's_order": {"agree": 3, "disagree": 0}, "mean_difference": 50.0, "mean_absolute_difference_as_percent_of_the_mean_size": 7.5, "mean_absolute_difference_in_changes_between_members_as_percent_of_their_mean_size": 14.3}, "optB88-vdW against rev-vdW-DF2": {"on_each_member's_sign": {"agree": 3, "disagree": 0}, "on_each_pair's_order": {"agree": 3, "disagree": 0}, "mean_difference": 16.7, "mean_absolute_difference_as_percent_of_the_mean_size": 2.5, "mean_absolute_difference_in_changes_between_members_as_percent_of_their_mean_size": 7.1}}}, {"quantity": "the lowest temperature at which one dose of the precursor by itself leaves a C atom a nm² in broken ligands, in K", "methods_and_checks": ["Our own mean-field simulations of thermal ALD on one face of the film, every 25 °C from 50 to 650 °C, with rate constants from plane-wave DFT: rev-vdW-DF2's structures and vibrations, and each functional's single points. Doses are 10 Pa of the precursor for 2 s and 100 Pa of each co-reactant for 10 s. optB88-vdW is close kin to rev-vdW-DF2, and RPBE has no dispersion, which can give a molecule a false barrier to landing. The model has only the film's own surface and buries free carbon only where a quantity says so, so it can miss the decomposition that ends a real window. It assumes that by-products never return, so that an uphill cycle can run, that a dose of Si or B limits itself, and that just one layer of a compound film can react in a cycle, and mixes freely. It also assumes that H and a co-reactant's own species don't crowd the precursor's, though in DFT's layers they do. Many windows rest on that, so a note gives rev-vdW-DF2's value with shared crowding where it differs. Each cycle has its own list of steps, whose choice can change a carbon-bearing precursor's growth hundreds of times, and decide whether there is any. A full layer can jam, since a step's products need their whole size in it, which can give a false lack of growth. Growth can be very sensitive to those sizes: making one residue 7% smaller cut one cycle's a hundredfold, and giving fragments that differ only in H their own sizes, in place of one, moved some onsets by over 200 K, in several functionals alike. Growth counts as the film's where it's near its composition, the precursor doesn't go on depositing with its residues, and no one foreign solid stays favoured, with over one atom a nm² of its foreign elements on the face, through all the doses (in unlimited growth, the precursor's) of the last cycle, or of most of the last ones where they swing. One usually is after some dose, so a real film may be impure. Growth doesn't count as self-limited where a longer dose of the precursor, or of a co-reactant with Al or Zn, was found to raise the deposit steeply, to several layers. All four functionals put every checked deposition from a halide, a carbonyl or RuO4 too far uphill, by about half of its enthalpy's mean size, so a lack of growth, or etching, may be false even where they agree. This model missed our pass mark against published processes (70% of each outcome right, and temperatures within 50 K, better than guessing their median and 75% in order). So did an earlier version, whose cases guided its changes. It ran at its own doses, on flat faces, and is fitted to no case, but wasn't built blind to any. Growth counted, self-limited or not, at any temperature that the paper tried, unless one foreign solid stayed favoured. The figures are rev-vdW-DF2's. Its new cases are too few for a pass. Of 6 processes that grew the metal, it grew it in 3, but all of those are just old cases with one more dose. In 6 that grew an oxide or a nitride, it grew no metal, but nothing else either. For 7 precursors, its temperatures of decomposition were a mean 219 K from the published ones (42% of the absolute temperature; +162 K with its sign), or 120 K (23%; +40 K) if their carbon can become graphite, against 85 K for guessing their median. Many of the published ones are only upper bounds, and one is disputed. On the old cases, which are no test of the changes, it grew the metal in 19 of the 24 that did (RPBE in 4, and rev-vdW-DF2 in 2 if every adsorbate crowds every other), and wrongly in 3 of the 11 that didn't. It was off by 78 K (16%; +58 K) in 18 lowest reported temperatures of growth, against 47 K for guessing, and by 267 K (50%; +255 K) in 8 of decomposition, or 126 K (24%; +37 K) with graphite, against 86 K. Temperatures outside 50 to 650 °C count as those ends, and without graphite 9 of the 15 precursors didn't decompose below 650 °C. Most of the processes that grew the metal burn the ligands of Ru, Rh or Ir, and none confirms the model's growth from a chloride, or of a silicide or an aluminide. The model also missed our pass mark on published processes for Co, Cu, Ni, Pt, W and four nitrides, with no silicide or aluminide among them. They were listed beforehand, but the model was then changed after runs on closely related cycles, and a few weren't calculated. In rev-vdW-DF2 it grew the metal in 13 of 15 that did (7 if every adsorbate crowds every other, and 4 in RPBE), though two of those were only a Cu precursor's own decomposition. The count stayed at 13 until more of nitrogen's steps were added, which made it 14, but that came after these results had been seen, so the gain is no test. It grew the metal in just 2 of 12 more that had been set aside as poorer tests. It grew a conducting nitride in 2 of 10 that did, and only from 450 °C. Of 28 that gave an oxide, another nitride or nothing, it wrongly grew the conductor in 11 (4 with that crowding), and nothing in 14. With O₂ or O₃ as the only co-reactant, all 12 processes of Co, Cu, Ni and W really gave oxides, but it gave the metal in 7. It was off by a mean 122 K (23% of the absolute temperature; +89 K with its sign) in 11 lowest reported temperatures of growth, most of all on the nitrides, against 79 K for guessing their median. In 11 temperatures of decomposition, many only bounds and none on Cu or Ni, it was off by 264 K (51%; +264 K), or 135 K (26%; +84 K) with graphite, against 66 K. Those figures count as 650 °C the 2 that didn't grow below that, and the 7 that didn't decompose (1 with graphite)."], "members": [{"member": "NiSi(010)", "note": "Perhaps lower in rev-vdW-DF2, r²SCAN+rVV10, optB88-vdW and RPBE. With shared crowding, 398 K. Any metal from the precursor by itself grows at this compound face's rates, though it would soon cover the face, so such growth may be false. As the precursor lands, a ligand already lets go of much of its hold on the metal, so its binding includes that, and its first barriers aren't those of the whole molecule. Whether a search finds such a form is partly chance, and can make similar precursors' binding differ by over 2 eV. The precursor's carbon has no sink in the model's main runs, so any that stays shuts the face, and limits the growth by assumption. A lack of deposition by the precursor alone, or a window's upper end, is therefore no sign that it's stable. In the other limit, if its carbon can also become graphite with no barrier, which may be too easy, the precursor alone first goes on depositing at 200 °C in rev-vdW-DF2. Only bare C atoms and chains become graphite, so any other fragments can jam the face, and delay that by over 100 K. Near or below the simulated amounts of Ni* and O*, DFT's layers rebuild the face or react, so their saturation is unsure, and a real face may go on reacting.", "rev-vdW-DF2": 323.0, "r²SCAN+rVV10": 323.0, "optB88-vdW": 323.0, "RPBE": 323.0}, {"member": "NiSi(111)", "note": "Perhaps lower in rev-vdW-DF2, r²SCAN+rVV10 and optB88-vdW. With shared crowding, 448 K. As the precursor lands, a ligand already lets go of much of its hold on the metal, so its binding includes that, and its first barriers aren't those of the whole molecule. Whether a search finds such a form is partly chance, and can make similar precursors' binding differ by over 2 eV. The precursor's carbon has no sink in the model's main runs, so any that stays shuts the face, and limits the growth by assumption. A lack of deposition by the precursor alone, or a window's upper end, is therefore no sign that it's stable. In the other limit, if its carbon can also become graphite with no barrier, which may be too easy, the precursor alone still stops up to 650 °C in rev-vdW-DF2. Other residues, or fragments that don't reach bare C, can still shut the face, so that is no sign of stability either. Near or below the simulated amounts of O*, DFT's layers rebuild the face or react, so their saturation is unsure, and a real face may go on reacting.", "rev-vdW-DF2": 323.0, "r²SCAN+rVV10": 323.0, "optB88-vdW": 323.0}, {"member": "NiSi₂(111)", "note": "None up to 923 K in RPBE. Perhaps lower in rev-vdW-DF2, r²SCAN+rVV10 and optB88-vdW. With shared crowding, 473 K. Any metal from the precursor by itself grows at this compound face's rates, though it would soon cover the face, so such growth may be false. The precursor's carbon has no sink in the model's main runs, so any that stays shuts the face, and limits the growth by assumption. A lack of deposition by the precursor alone, or a window's upper end, is therefore no sign that it's stable. In the other limit, if its carbon can also become graphite with no barrier, which may be too easy, the precursor alone still stops up to 650 °C in rev-vdW-DF2. Other residues, or fragments that don't reach bare C, can still shut the face, so that is no sign of stability either. Near or below the simulated amounts of O*, DFT's layers rebuild the face or react, so their saturation is unsure, and a real face may go on reacting.", "rev-vdW-DF2": 323.0, "r²SCAN+rVV10": 323.0, "optB88-vdW": 323.0}, {"member": "δ-Ni₂Si(100)", "note": "None up to 923 K in RPBE. Perhaps lower in rev-vdW-DF2, r²SCAN+rVV10 and optB88-vdW. With shared crowding, 373 K. Any metal from the precursor by itself grows at this compound face's rates, though it would soon cover the face, so such growth may be false. The precursor's carbon has no sink in the model's main runs, so any that stays shuts the face, and limits the growth by assumption. A lack of deposition by the precursor alone, or a window's upper end, is therefore no sign that it's stable. In the other limit, if its carbon can also become graphite with no barrier, which may be too easy, the precursor alone first goes on depositing at 425 °C in rev-vdW-DF2. Only bare C atoms and chains become graphite, so any other fragments can jam the face, and delay that by over 100 K.", "rev-vdW-DF2": 323.0, "r²SCAN+rVV10": 323.0, "optB88-vdW": 323.0}]}, {"quantity": "the lowest temperature at which the precursor by itself goes on depositing if its carbon can also become graphite with no barrier, in K", "methods_and_checks": ["Our own mean-field simulations of thermal ALD on one face of the film, every 25 °C from 50 to 650 °C, with rate constants from plane-wave DFT: rev-vdW-DF2's structures and vibrations, and each functional's single points. Doses are 10 Pa of the precursor for 2 s and 100 Pa of each co-reactant for 10 s. optB88-vdW is close kin to rev-vdW-DF2, and RPBE has no dispersion, which can give a molecule a false barrier to landing. The model has only the film's own surface and buries free carbon only where a quantity says so, so it can miss the decomposition that ends a real window. It assumes that by-products never return, so that an uphill cycle can run, that a dose of Si or B limits itself, and that just one layer of a compound film can react in a cycle, and mixes freely. It also assumes that H and a co-reactant's own species don't crowd the precursor's, though in DFT's layers they do. Many windows rest on that, so a note gives rev-vdW-DF2's value with shared crowding where it differs. Each cycle has its own list of steps, whose choice can change a carbon-bearing precursor's growth hundreds of times, and decide whether there is any. A full layer can jam, since a step's products need their whole size in it, which can give a false lack of growth. Growth can be very sensitive to those sizes: making one residue 7% smaller cut one cycle's a hundredfold, and giving fragments that differ only in H their own sizes, in place of one, moved some onsets by over 200 K, in several functionals alike. Growth counts as the film's where it's near its composition, the precursor doesn't go on depositing with its residues, and no one foreign solid stays favoured, with over one atom a nm² of its foreign elements on the face, through all the doses (in unlimited growth, the precursor's) of the last cycle, or of most of the last ones where they swing. One usually is after some dose, so a real film may be impure. Growth doesn't count as self-limited where a longer dose of the precursor, or of a co-reactant with Al or Zn, was found to raise the deposit steeply, to several layers. All four functionals put every checked deposition from a halide, a carbonyl or RuO4 too far uphill, by about half of its enthalpy's mean size, so a lack of growth, or etching, may be false even where they agree. This model missed our pass mark against published processes (70% of each outcome right, and temperatures within 50 K, better than guessing their median and 75% in order). So did an earlier version, whose cases guided its changes. It ran at its own doses, on flat faces, and is fitted to no case, but wasn't built blind to any. Growth counted, self-limited or not, at any temperature that the paper tried, unless one foreign solid stayed favoured. The figures are rev-vdW-DF2's. Its new cases are too few for a pass. Of 6 processes that grew the metal, it grew it in 3, but all of those are just old cases with one more dose. In 6 that grew an oxide or a nitride, it grew no metal, but nothing else either. For 7 precursors, its temperatures of decomposition were a mean 219 K from the published ones (42% of the absolute temperature; +162 K with its sign), or 120 K (23%; +40 K) if their carbon can become graphite, against 85 K for guessing their median. Many of the published ones are only upper bounds, and one is disputed. On the old cases, which are no test of the changes, it grew the metal in 19 of the 24 that did (RPBE in 4, and rev-vdW-DF2 in 2 if every adsorbate crowds every other), and wrongly in 3 of the 11 that didn't. It was off by 78 K (16%; +58 K) in 18 lowest reported temperatures of growth, against 47 K for guessing, and by 267 K (50%; +255 K) in 8 of decomposition, or 126 K (24%; +37 K) with graphite, against 86 K. Temperatures outside 50 to 650 °C count as those ends, and without graphite 9 of the 15 precursors didn't decompose below 650 °C. Most of the processes that grew the metal burn the ligands of Ru, Rh or Ir, and none confirms the model's growth from a chloride, or of a silicide or an aluminide. The model also missed our pass mark on published processes for Co, Cu, Ni, Pt, W and four nitrides, with no silicide or aluminide among them. They were listed beforehand, but the model was then changed after runs on closely related cycles, and a few weren't calculated. In rev-vdW-DF2 it grew the metal in 13 of 15 that did (7 if every adsorbate crowds every other, and 4 in RPBE), though two of those were only a Cu precursor's own decomposition. The count stayed at 13 until more of nitrogen's steps were added, which made it 14, but that came after these results had been seen, so the gain is no test. It grew the metal in just 2 of 12 more that had been set aside as poorer tests. It grew a conducting nitride in 2 of 10 that did, and only from 450 °C. Of 28 that gave an oxide, another nitride or nothing, it wrongly grew the conductor in 11 (4 with that crowding), and nothing in 14. With O₂ or O₃ as the only co-reactant, all 12 processes of Co, Cu, Ni and W really gave oxides, but it gave the metal in 7. It was off by a mean 122 K (23% of the absolute temperature; +89 K with its sign) in 11 lowest reported temperatures of growth, most of all on the nitrides, against 79 K for guessing their median. In 11 temperatures of decomposition, many only bounds and none on Cu or Ni, it was off by 264 K (51%; +264 K), or 135 K (26%; +84 K) with graphite, against 66 K. Those figures count as 650 °C the 2 that didn't grow below that, and the 7 that didn't decompose (1 with graphite)."], "members": [{"member": "NiSi(010)", "note": "Any metal from the precursor by itself grows at this compound face's rates, though it would soon cover the face, so such growth may be false. As the precursor lands, a ligand already lets go of much of its hold on the metal, so its binding includes that, and its first barriers aren't those of the whole molecule. Whether a search finds such a form is partly chance, and can make similar precursors' binding differ by over 2 eV. The precursor's carbon has no sink in the model's main runs, so any that stays shuts the face, and limits the growth by assumption. A lack of deposition by the precursor alone, or a window's upper end, is therefore no sign that it's stable. In the other limit, if its carbon can also become graphite with no barrier, which may be too easy, the precursor alone first goes on depositing at 200 °C in rev-vdW-DF2. Only bare C atoms and chains become graphite, so any other fragments can jam the face, and delay that by over 100 K. Near or below the simulated amounts of Ni* and O*, DFT's layers rebuild the face or react, so their saturation is unsure, and a real face may go on reacting.", "rev-vdW-DF2": 473.0, "r²SCAN+rVV10": 498.0, "optB88-vdW": 473.0, "RPBE": 498.0}, {"member": "NiSi(111)", "note": "No temperature can be given in rev-vdW-DF2, r²SCAN+rVV10, optB88-vdW and RPBE. As the precursor lands, a ligand already lets go of much of its hold on the metal, so its binding includes that, and its first barriers aren't those of the whole molecule. Whether a search finds such a form is partly chance, and can make similar precursors' binding differ by over 2 eV. The precursor's carbon has no sink in the model's main runs, so any that stays shuts the face, and limits the growth by assumption. A lack of deposition by the precursor alone, or a window's upper end, is therefore no sign that it's stable. In the other limit, if its carbon can also become graphite with no barrier, which may be too easy, the precursor alone still stops up to 650 °C in rev-vdW-DF2. Other residues, or fragments that don't reach bare C, can still shut the face, so that is no sign of stability either. Near or below the simulated amounts of O*, DFT's layers rebuild the face or react, so their saturation is unsure, and a real face may go on reacting."}, {"member": "NiSi₂(111)", "note": "No temperature can be given in rev-vdW-DF2, r²SCAN+rVV10, optB88-vdW and RPBE. Any metal from the precursor by itself grows at this compound face's rates, though it would soon cover the face, so such growth may be false. The precursor's carbon has no sink in the model's main runs, so any that stays shuts the face, and limits the growth by assumption. A lack of deposition by the precursor alone, or a window's upper end, is therefore no sign that it's stable. In the other limit, if its carbon can also become graphite with no barrier, which may be too easy, the precursor alone still stops up to 650 °C in rev-vdW-DF2. Other residues, or fragments that don't reach bare C, can still shut the face, so that is no sign of stability either. Near or below the simulated amounts of O*, DFT's layers rebuild the face or react, so their saturation is unsure, and a real face may go on reacting."}, {"member": "δ-Ni₂Si(100)", "note": "With shared crowding, 323 K. Any metal from the precursor by itself grows at this compound face's rates, though it would soon cover the face, so such growth may be false. The precursor's carbon has no sink in the model's main runs, so any that stays shuts the face, and limits the growth by assumption. A lack of deposition by the precursor alone, or a window's upper end, is therefore no sign that it's stable. In the other limit, if its carbon can also become graphite with no barrier, which may be too easy, the precursor alone first goes on depositing at 425 °C in rev-vdW-DF2. Only bare C atoms and chains become graphite, so any other fragments can jam the face, and delay that by over 100 K.", "rev-vdW-DF2": 698.0, "r²SCAN+rVV10": 748.0, "optB88-vdW": 698.0, "RPBE": 923.0}], "agreement": {"margin": 25.0, "all methods but RPBE": {"on_each_member's_sign": {"agree": 2, "disagree": 0}, "on_each_pair's_order": {"agree": 1, "disagree": 0}}, "all methods": {"on_each_member's_sign": {"agree": 2, "disagree": 0}, "on_each_pair's_order": {"agree": 1, "disagree": 0}}, "r²SCAN+rVV10 against rev-vdW-DF2": {"on_each_member's_sign": {"agree": 2, "disagree": 0}, "on_each_pair's_order": {"agree": 1, "disagree": 0}, "mean_difference": 37.5, "mean_absolute_difference_as_percent_of_the_mean_size": 6.4, "mean_absolute_difference_in_changes_between_members_as_percent_of_their_mean_size": 11.1}, "optB88-vdW against rev-vdW-DF2": {"on_each_member's_sign": {"agree": 2, "disagree": 0}, "on_each_pair's_order": {"agree": 1, "disagree": 0}, "mean_difference": 0.0, "mean_absolute_difference_as_percent_of_the_mean_size": 0.0, "mean_absolute_difference_in_changes_between_members_as_percent_of_their_mean_size": 0.0}, "RPBE against rev-vdW-DF2": {"on_each_member's_sign": {"agree": 2, "disagree": 0}, "on_each_pair's_order": {"agree": 1, "disagree": 0}, "mean_difference": 125.0, "mean_absolute_difference_as_percent_of_the_mean_size": 21.3, "mean_absolute_difference_in_changes_between_members_as_percent_of_their_mean_size": 88.9}}}, {"quantity": "the width of the film's window of self-limited growth up to 400 °C, in K (25 for each temperature in it)", "methods_and_checks": ["Our own mean-field simulations of thermal ALD on one face of the film, every 25 °C from 50 to 650 °C, with rate constants from plane-wave DFT: rev-vdW-DF2's structures and vibrations, and each functional's single points. Doses are 10 Pa of the precursor for 2 s and 100 Pa of each co-reactant for 10 s. optB88-vdW is close kin to rev-vdW-DF2, and RPBE has no dispersion, which can give a molecule a false barrier to landing. The model has only the film's own surface and buries free carbon only where a quantity says so, so it can miss the decomposition that ends a real window. It assumes that by-products never return, so that an uphill cycle can run, that a dose of Si or B limits itself, and that just one layer of a compound film can react in a cycle, and mixes freely. It also assumes that H and a co-reactant's own species don't crowd the precursor's, though in DFT's layers they do. Many windows rest on that, so a note gives rev-vdW-DF2's value with shared crowding where it differs. Each cycle has its own list of steps, whose choice can change a carbon-bearing precursor's growth hundreds of times, and decide whether there is any. A full layer can jam, since a step's products need their whole size in it, which can give a false lack of growth. Growth can be very sensitive to those sizes: making one residue 7% smaller cut one cycle's a hundredfold, and giving fragments that differ only in H their own sizes, in place of one, moved some onsets by over 200 K, in several functionals alike. Growth counts as the film's where it's near its composition, the precursor doesn't go on depositing with its residues, and no one foreign solid stays favoured, with over one atom a nm² of its foreign elements on the face, through all the doses (in unlimited growth, the precursor's) of the last cycle, or of most of the last ones where they swing. One usually is after some dose, so a real film may be impure. Growth doesn't count as self-limited where a longer dose of the precursor, or of a co-reactant with Al or Zn, was found to raise the deposit steeply, to several layers. All four functionals put every checked deposition from a halide, a carbonyl or RuO4 too far uphill, by about half of its enthalpy's mean size, so a lack of growth, or etching, may be false even where they agree. This model missed our pass mark against published processes (70% of each outcome right, and temperatures within 50 K, better than guessing their median and 75% in order). So did an earlier version, whose cases guided its changes. It ran at its own doses, on flat faces, and is fitted to no case, but wasn't built blind to any. Growth counted, self-limited or not, at any temperature that the paper tried, unless one foreign solid stayed favoured. The figures are rev-vdW-DF2's. Its new cases are too few for a pass. Of 6 processes that grew the metal, it grew it in 3, but all of those are just old cases with one more dose. In 6 that grew an oxide or a nitride, it grew no metal, but nothing else either. For 7 precursors, its temperatures of decomposition were a mean 219 K from the published ones (42% of the absolute temperature; +162 K with its sign), or 120 K (23%; +40 K) if their carbon can become graphite, against 85 K for guessing their median. Many of the published ones are only upper bounds, and one is disputed. On the old cases, which are no test of the changes, it grew the metal in 19 of the 24 that did (RPBE in 4, and rev-vdW-DF2 in 2 if every adsorbate crowds every other), and wrongly in 3 of the 11 that didn't. It was off by 78 K (16%; +58 K) in 18 lowest reported temperatures of growth, against 47 K for guessing, and by 267 K (50%; +255 K) in 8 of decomposition, or 126 K (24%; +37 K) with graphite, against 86 K. Temperatures outside 50 to 650 °C count as those ends, and without graphite 9 of the 15 precursors didn't decompose below 650 °C. Most of the processes that grew the metal burn the ligands of Ru, Rh or Ir, and none confirms the model's growth from a chloride, or of a silicide or an aluminide. The model also missed our pass mark on published processes for Co, Cu, Ni, Pt, W and four nitrides, with no silicide or aluminide among them. They were listed beforehand, but the model was then changed after runs on closely related cycles, and a few weren't calculated. In rev-vdW-DF2 it grew the metal in 13 of 15 that did (7 if every adsorbate crowds every other, and 4 in RPBE), though two of those were only a Cu precursor's own decomposition. The count stayed at 13 until more of nitrogen's steps were added, which made it 14, but that came after these results had been seen, so the gain is no test. It grew the metal in just 2 of 12 more that had been set aside as poorer tests. It grew a conducting nitride in 2 of 10 that did, and only from 450 °C. Of 28 that gave an oxide, another nitride or nothing, it wrongly grew the conductor in 11 (4 with that crowding), and nothing in 14. With O₂ or O₃ as the only co-reactant, all 12 processes of Co, Cu, Ni and W really gave oxides, but it gave the metal in 7. It was off by a mean 122 K (23% of the absolute temperature; +89 K with its sign) in 11 lowest reported temperatures of growth, most of all on the nitrides, against 79 K for guessing their median. In 11 temperatures of decomposition, many only bounds and none on Cu or Ni, it was off by 264 K (51%; +264 K), or 135 K (26%; +84 K) with graphite, against 66 K. Those figures count as 650 °C the 2 that didn't grow below that, and the 7 that didn't decompose (1 with graphite)."], "members": [{"member": "NiSi(010)", "note": "With shared crowding, 50 K. Any metal from the precursor by itself grows at this compound face's rates, though it would soon cover the face, so such growth may be false. As the precursor lands, a ligand already lets go of much of its hold on the metal, so its binding includes that, and its first barriers aren't those of the whole molecule. Whether a search finds such a form is partly chance, and can make similar precursors' binding differ by over 2 eV. The precursor's carbon has no sink in the model's main runs, so any that stays shuts the face, and limits the growth by assumption. A lack of deposition by the precursor alone, or a window's upper end, is therefore no sign that it's stable. In the other limit, if its carbon can also become graphite with no barrier, which may be too easy, the precursor alone first goes on depositing at 200 °C in rev-vdW-DF2. Only bare C atoms and chains become graphite, so any other fragments can jam the face, and delay that by over 100 K. NiCl2 leaves as fast as its vapour pressure in the model allows at 475 to 500 °C in r²SCAN+rVV10. That rate is an upper bound, and the pressure can be several powers of ten off, so any etching, onset or end of growth there is unsure. In rev-vdW-DF2 at 100 to 325 °C a dose converts or removes nearly all of the main solid in the one layer within reach, so with a deeper reach it might go on. Near or below the simulated amounts of Ni* and O*, DFT's layers rebuild the face or react, so their saturation is unsure, and a real face may go on reacting.", "rev-vdW-DF2": 0.0, "r²SCAN+rVV10": 0.0, "optB88-vdW": 0.0, "RPBE": 0.0}, {"member": "NiSi(111)", "note": "As the precursor lands, a ligand already lets go of much of its hold on the metal, so its binding includes that, and its first barriers aren't those of the whole molecule. Whether a search finds such a form is partly chance, and can make similar precursors' binding differ by over 2 eV. The precursor's carbon has no sink in the model's main runs, so any that stays shuts the face, and limits the growth by assumption. A lack of deposition by the precursor alone, or a window's upper end, is therefore no sign that it's stable. In the other limit, if its carbon can also become graphite with no barrier, which may be too easy, the precursor alone still stops up to 650 °C in rev-vdW-DF2. Other residues, or fragments that don't reach bare C, can still shut the face, so that is no sign of stability either. Near or below the simulated amounts of O*, DFT's layers rebuild the face or react, so their saturation is unsure, and a real face may go on reacting.", "rev-vdW-DF2": 0.0, "r²SCAN+rVV10": 0.0, "optB88-vdW": 0.0, "RPBE": 0.0}, {"member": "NiSi₂(111)", "note": "Any metal from the precursor by itself grows at this compound face's rates, though it would soon cover the face, so such growth may be false. The precursor's carbon has no sink in the model's main runs, so any that stays shuts the face, and limits the growth by assumption. A lack of deposition by the precursor alone, or a window's upper end, is therefore no sign that it's stable. In the other limit, if its carbon can also become graphite with no barrier, which may be too easy, the precursor alone still stops up to 650 °C in rev-vdW-DF2. Other residues, or fragments that don't reach bare C, can still shut the face, so that is no sign of stability either. Near or below the simulated amounts of Cl* and O*, DFT's layers rebuild the face or react, so their saturation is unsure, and a real face may go on reacting.", "rev-vdW-DF2": 0.0, "r²SCAN+rVV10": 0.0, "optB88-vdW": 0.0, "RPBE": 0.0}, {"member": "δ-Ni₂Si(100)", "note": "Any metal from the precursor by itself grows at this compound face's rates, though it would soon cover the face, so such growth may be false. The precursor's carbon has no sink in the model's main runs, so any that stays shuts the face, and limits the growth by assumption. A lack of deposition by the precursor alone, or a window's upper end, is therefore no sign that it's stable. In the other limit, if its carbon can also become graphite with no barrier, which may be too easy, the precursor alone first goes on depositing at 425 °C in rev-vdW-DF2. Only bare C atoms and chains become graphite, so any other fragments can jam the face, and delay that by over 100 K. At 125 °C in r²SCAN+rVV10 the cycles don't settle, but swing, and their mean is given. Such swings need the model's uniform layer, and may not be real.", "rev-vdW-DF2": 0.0, "r²SCAN+rVV10": 0.0, "optB88-vdW": 0.0, "RPBE": 0.0}], "agreement": {"margin": 25.0, "all methods but RPBE": {"on_each_member's_sign": {"agree": 0, "disagree": 0, "too_close_to_tell": 4}, "on_each_pair's_order": {"agree": 0, "disagree": 0, "too_close_to_tell": 6}}, "all methods": {"on_each_member's_sign": {"agree": 0, "disagree": 0, "too_close_to_tell": 4}, "on_each_pair's_order": {"agree": 0, "disagree": 0, "too_close_to_tell": 6}}, "r²SCAN+rVV10 against rev-vdW-DF2": {"on_each_member's_sign": {"agree": 0, "disagree": 0, "too_close_to_tell": 4}, "on_each_pair's_order": {"agree": 0, "disagree": 0, "too_close_to_tell": 6}, "mean_difference": 0.0, "mean_absolute_difference_as_percent_of_the_mean_size": null, "mean_absolute_difference_in_changes_between_members_as_percent_of_their_mean_size": null}, "optB88-vdW against rev-vdW-DF2": {"on_each_member's_sign": {"agree": 0, "disagree": 0, "too_close_to_tell": 4}, "on_each_pair's_order": {"agree": 0, "disagree": 0, "too_close_to_tell": 6}, "mean_difference": 0.0, "mean_absolute_difference_as_percent_of_the_mean_size": null, "mean_absolute_difference_in_changes_between_members_as_percent_of_their_mean_size": null}, "RPBE against rev-vdW-DF2": {"on_each_member's_sign": {"agree": 0, "disagree": 0, "too_close_to_tell": 4}, "on_each_pair's_order": {"agree": 0, "disagree": 0, "too_close_to_tell": 6}, "mean_difference": 0.0, "mean_absolute_difference_as_percent_of_the_mean_size": null, "mean_absolute_difference_in_changes_between_members_as_percent_of_their_mean_size": null}}}]}